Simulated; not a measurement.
{"reaction": "Pt(MeCp)(CH3)3 + SiH4 → Pt(MeCp)(SiH3)(CH3)2 + CH4", "what": "Silylation in the gas: the SiH3 of SiH4 takes the place of CH3 on Pt, and that leaves with its H.", "abbreviations": {"MeCp": "methylcyclopentadienyl, C6H7"}, "about": "One reaction of two uncharged molecules in the gas. The first is a precursor for atomic layer or chemical vapour deposition, a fragment of one or the product of its earlier exchanges, and the other a co-reactant, etchant, by-product or radical that it may meet. Such reactions run where doses overlap, and are only analogues of those on a surface. The reaction was listed by rule, so the same pair may react faster in another way, and its molecules may never have been made. Each is taken as a monomer, though some, such as BH3 and many of Al's, dimerise. Formulas show which atoms are joined, and no multiple bonds.", "method": {"program": "PySCF 2.15.1, in Gaussian basis sets with density fitting. Elements beyond Kr have scalar-relativistic core potentials, and lighter ones no relativity.", "search": "The learned potential OrbMol-v2 searched each molecule's shapes, conformers and spins. It sought the path from random guesses with the bonds half made, and by drawing the free molecules together, and followed each saddle down on both sides. Isomers of one complex are taken to interconvert freely.", "structures": "The lowest few forms of each molecule and the lowest path's saddles were relaxed in ωB97X-D3(BJ), in def2-TZVP with def2-SVP on C and H. So were that path's intermediates, and the reactants' complex and the deepest one where the potential binds them by over 34 kJ/mol, in one whole spin. That functional also gave the harmonic vibrations (by finite differences), the dipoles, the Mayer bond orders and the Hirshfeld charges, whose free atoms are spherical, spin-restricted Hartree–Fock ones.", "energies": "Single points on those structures in def2-TZVPD, with no counterpoise correction. ωB97M-V is the main method, and each molecule has the spin that is lowest in it. Open shells are unrestricted, and so is a singlet saddle, pair's complex or molecule with a partly filled d shell, where ωB97X-D3(BJ) finds that lower. Those states were tested for stability only in that functional, from which the others start. The d⁰ molecules of Cr, Ru and Os were tested too, unless a doubt says otherwise, but are taken as open shells only where all four functionals prefer that by 8 kJ/mol or more, since exact exchange favours it. Other singlet molecules are restricted and untested. r²SCAN has no exact exchange, and usually puts barriers too low. Spin–orbit coupling is left out, but for the levels of free O, OH and halogen atoms, which are from separate first-order PBE0 runs in our DFT code.", "thermal_terms": "Ideal gases at 1 bar, of rigid rotors with unscaled harmonic vibrations, each in one conformer. The entropy of modes under about 100 cm⁻¹ is damped by Grimme's formula. All the methods share these terms."}, "known_errors": ["Against measurements on small molecules, ωB97M-V missed three of our five marks. Its reaction enthalpies are off by 7 kJ/mol on average (8%) in 27 cases with no transition metal, which passed, and by 20 (24%) in 14 with one, which missed. Its 16 rates of abstraction are off threefold on average, which passed. Its 12 other rates are off twentyfold, and their changes between like cases by 106%, which missed. The worst are its only two of transition metals: Ti(NMe2)4 with NH3 is ten million times too slow, for no known reason, and Fe(CO)4 with H2, which changes spin, 20,000 times too fast. Its 20 activation energies are off by 7 kJ/mol (42%), which missed. In that order CCSD(T), which lacks that Ti case, is off by 6%, 16%, elevenfold, eightfold and 21%. Four more cases have no calculated rate. Nearly all the rates are of silanes and germanes, and none is of Mo, W, Ru, Rh or Ir, nor of an exchange between centres, a silylation, an addition to an oxo or a transfer of O.", "In 47 random cases with a rate, most of them small, a separate search from other random starts gave one over ten times higher in 1 (2%), by 300,000 times, and over ten times lower in 2.", "DFT refines only the potential's lowest saddle for a stage, unless that fails. "], "molecules": {"Pt(MeCp)(CH3)3": {"spin": "singlet", "reacting_bonds": ["Pt–C 2.05 Å, order 0.95"], "charges_e": ["Pt +0.49"], "dipole_D": 1.75, "symmetry_number": 1}, "SiH4": {"spin": "singlet", "reacting_bonds": ["H–Si 1.48 Å, order 0.96"], "dipole_D": 0.0, "symmetry_number": 12}, "Pt(MeCp)(SiH3)(CH3)2": {"spin": "singlet", "reacting_bonds": ["Pt–Si 2.28 Å, order 0.97"], "charges_e": ["Pt +0.40"], "dipole_D": 2.37, "symmetry_number": 1}, "CH4": {"spin": "singlet", "reacting_bonds": ["H–C 1.10 Å, order 1.00"], "dipole_D": 0.0, "symmetry_number": 12}}, "reaction_enthalpy_at_298_K_kJ_mol": {"ωB97M-V": -124.3, "PW6B95-D3(BJ)": -126.2, "PBE0-D3(BJ)": -126.5, "r²SCAN-D4": -121.0, "range": "5.5 kJ/mol, 4% of their mean size", "signs": "agree"}, "of_which_zero_point_kJ_mol": 6.3, "reaction_entropy_at_298_K_J_mol_K": -6.8, "ωB97M-V_reaction_free_energy_at_1_bar_kJ_mol": {"100 °C": -121.7, "200 °C": -121.1, "300 °C": -120.5, "400 °C": -119.8}, "paths": [{"whole_spin": "singlet", "tries": 208, "path": "The lowest found, which DFT didn't confirm whole, so it has no rate. A lower one may exist.", "stages": [{"no_saddle_in_DFT": "The potential has one between the reactants' complex and the products' complex. DFT converged no saddle from it.", "electronic_energy_of_the_potentials_saddle_over_the_free_reactants_kJ_mol": {"ωB97M-V": 137.5, "PW6B95-D3(BJ)": 130.1, "PBE0-D3(BJ)": 116.5, "r²SCAN-D4": 109.1, "range": "28.4 kJ/mol, 23% of their mean size", "signs": "agree"}}]}], "doubts": ["Some of these results are doubtful; see the notes after them."], "notes_on_the_results": {"doubts": ["On the potential the singlet saddle's descent towards the reactants stops in a strained form, about 151 kJ/mol over them. The way between the two wasn't sought, so the barrier may be higher."]}, "run_times": ["search over shapes, conformers and spins, with the learned potential OrbMol-v2, 2 runs (26 atoms): 144 to 169 s each on 16 vCPUs (AMD EPYC).", "ωB97X-D3(BJ) relaxations and vibrations, and single points in four functionals, in PySCF, 2 runs (26 atoms): 2,424 to 3,965 s each on 8 vCPUs (AMD EPYC, Intel Xeon).", "search over shapes, conformers and spins, with the learned potential OrbMol-v2, 2 runs (5 atoms): 9 to 13 s each on 4 vCPUs (Intel Xeon).", "ωB97X-D3(BJ) relaxations and vibrations, and single points in four functionals, in PySCF, 2 runs (5 atoms): 15 to 24 s each on 4 vCPUs (AMD EPYC).", "search for a reaction's path, with the learned potential OrbMol-v2, 2 runs (31 atoms): 2,469 to 3,549 s each on 16 vCPUs (AMD EPYC).", "ωB97X-D3(BJ) saddle search and vibrations, and single points in four functionals, in PySCF (31 atoms): 12,510 s on 16 vCPUs (AMD EPYC)."]}